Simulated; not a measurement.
{"material": "Pnma Ba₃GeO(010) on Cmc2₁ Ge₂ON₂(110)", "family": "junctions of semiconductors and insulators", "design": {"substrate": "Ge2ON2", "film": "Ba3GeO", "fit": 1}, "method": "One abrupt interface between two stoichiometric slabs in vacuum, at 0 K, with the film strained to the substrate. Indices are on the axes of each space group's standard setting. Each crystal was relaxed beforehand in r²SCAN+rVV10 in VASP. The learned potential PET-MAD ranked its faces and endings, and with D3 chose the arrangement, and but for magnetic metals and some other magnets set the film's thinning and inner displacements and each slab's far face, which DFT holds as they are. r²SCAN+rVV10 in our DFT code (PAW, 480 eV, dipole correction) relaxed up to 6 Å on each side of the interface, and the same atoms of each slab alone, for up to three pairs of endings. The values are those of the pair with the highest work of separation less the cost of its two cuts, which is the potential's less what the bare slabs gain in DFT. Band edges are those of the unstrained bulk crystals in HSE06, plus any spin–orbit shift from r²SCAN in VASP, lined up by the atoms' potentials in each slab's middle, and followed to the interface along any field there.", "check_against_measurements": {"summary": "The valence offsets were compared with published measurements on 103 pairs, whatever face was measured, and the conduction offsets on 40, many of them derived from measured gaps. They were 0.91 and 0.93 eV off (root mean square). Half of the valence offsets were within 0.38 eV, but 19 missed by over 1 eV, and the worst by 3.9 eV. Sorted afterwards, those with a face that is said to be made neutral by a partly filled plane, or with a warning of a field, did no better than predicting no change, and those with a gap of over 6 eV were about 1.2 eV off. The work and the dipole are unchecked. About a fifth of the library was added after this comparison: most of its magnets, ordered alloys and semimetals, every crystal of over 24 atoms, and those with Pr, Nd or a noble gas.", "properties": {"valence offset": {"bar": "missed, with a mean error in a change of 0.92 eV, against a bar of 0.35 and 1.76 for predicting no change", "least_change_taken_as_resolved": "0.95 eV"}, "conduction offset": {"bar": "missed, with a mean error in a change of 0.70 eV, against a bar of 0.35 and 1.42 for predicting no change", "least_change_taken_as_resolved": "0.95 eV"}}}, "warnings": ["Nothing tests how far the two crystals would react in time, or whether this interface could be grown. Other faces, endings or oxygen contents can give very different values."], "caution": "Some of these results are doubtful; see the notes after them.", "substrate": {"formula": "Ge2ON2", "space_group": "Cmc2_1", "lattice_lengths_A": [9.301, 5.747, 5.109], "face": "(110)", "cells_in_the_ending": 1, "outer_planes_before_relaxing": "GeN, O at 0.4 Å, GeN at 1.4 Å, GeN at 1.9 Å", "on_the_relaxed_bare_face": "each element's outermost atom lies at a depth of 0.0 Å for N, 0.4 Å for Ge and 0.4 Å for O", "hse06_gap_eV": 4.46, "r2scan_rvv10_gap_without_spin_orbit_coupling_eV": 3.38, "spin_orbit_coupling_included": true, "bare_ionisation_energy_eV": 7.93, "bare_electron_affinity_eV": 3.47}, "film": {"formula": "Ba3GeO", "space_group": "Pnma", "lattice_lengths_A": [7.586, 10.701, 7.507], "face": "(010)", "cells_in_the_ending": 1, "outer_planes_before_relaxing": "O, Ba₂ at 0.4 Å, Ba₂Ge₂ at 2.7 Å (the cut goes through a plane of O₂, and leaves it partly filled, with O)", "on_the_relaxed_bare_face": "each element's outermost atom lies at a depth of 0.0 Å for Ba, 0.5 Å for O and 2.9 Å for Ge", "note": "The lattice lengths are the unstrained crystal's, and the bare levels the strained film's.", "hse06_gap_eV": 0.58, "r2scan_rvv10_gap_without_spin_orbit_coupling_eV": 0.47, "spin_orbit_coupling_included": true, "bare_ionisation_energy_eV": 2.19, "bare_electron_affinity_eV": 1.61}, "fit": "1 cell of Ba₃GeO(010) on 2 of Ge₂ON₂(110), with [001] along [1-12], in 55.9 Å² and 130 atoms; the film is strained by +2.5% and −4.3% in the plane and +0.8% along its normal", "values": {"valence_offset_eV": 2.8, "conduction_offset_eV": -1.07, "work_of_separation_J_per_m2": 2.77, "shortest_distance_across_A": 1.75, "interface_dipole_eV": -2.93, "alignment": "straddling (type I), with the lower conduction edge in Ba₃GeO and the higher valence edge in Ba₃GeO"}, "standard_errors": {}, "definitions": {"valence_offset_eV": "The film's valence edge less the substrate's.", "conduction_offset_eV": "The film's conduction edge less the substrate's.", "work_of_separation_J_per_m2": "The energy to part the interface into two relaxed slabs, with the film still strained.", "shortest_distance_across_A": "The shortest distance between an atom of the substrate and one of the film.", "interface_dipole_eV": "How far joining raises the film's levels against the substrate's, from where a common vacuum level puts them."}, "search": ["the learned potential PET-MAD, with D3's dispersion, relaxed 32 placings, and has a work of separation of 2.66 J/m² for this one", "Ge₂ON₂ ends, before relaxing and in one cell of its face, in GeN, O at 0.4 Å, GeN at 1.4 Å, GeN at 1.9 Å", "Ba₃GeO ends, before relaxing and in one cell of its face, in O, Ba₂ at 0.4 Å, Ba₂Ge₂ at 2.7 Å (the cut goes through a plane of O₂, and leaves it partly filled, with O)"], "other_endings": [], "bonding": "shortest distance across 1.75 Å (O–Ge, the film's atom first); contacts within 1.17 times their covalent radii and 0.7 Å of both atoms' shortest: O–Ge 1.8 per nm² at 1.75 Å, Ba–O 5.4 per nm² at 2.63–3.13 Å, Ba–N 12.5 per nm² at 2.70–3.32 Å, Ba–Ge 3.6 per nm² at 3.26–3.58 Å", "structure": {"cell_A": [[5.109, 5.467, 0.0], [-5.109, 5.467, 0.0], [0.0, 0.0, 60.48]], "symbols": "N Ge O N Ge Ge N O Ge N N Ge O N Ge Ge N O Ge N N Ge O N Ge Ge N O Ge N N Ge O N Ge Ge N O Ge N N Ge O N Ge Ge N O Ge N N Ge O N Ge Ge N O Ge N N Ge O N Ge Ge N O Ge N N Ge O N Ge Ge N O Ge N O Ba Ba Ba Ba Ge Ge Ba Ba O O Ba Ba Ba Ba Ge Ge Ba Ba O O Ba Ba Ba Ba Ge Ge Ba Ba O O Ba Ba Ba Ba Ge Ge Ba Ba O O Ba Ba Ba Ba Ge Ge Ba Ba O", "substrate_atoms": 80, "positions_from_the_learned_potential_A": [[0.73, 2.43, 7.31], [2.36, 2.77, 7.74], [3.08, 4.34, 7.75], [-1.76, 7.02, 8.58], [0.05, 1.74, 8.81], [2.57, 5.45, 9.06], [-4.33, 5.57, 9.32], [0.38, 2.78, 10.23], [0.02, 4.46, 10.57], [3.33, 4.81, 10.59], [0.78, 4.81, 12.2], [2.57, 5.13, 12.22], [-2.09, 6.79, 12.63], [3.33, 4.02, 13.47], [0.02, 4.19, 13.74], [-2.54, 7.89, 13.93], [0.78, 2.59, 14.2], [0.46, 5.3, 15.04], [0.02, 1.48, 15.45], [-1.78, 7.27, 15.47], [0.78, 1.79, 17.09], [-2.54, 7.58, 17.11], [3.02, 3.77, 17.52], [-1.78, 6.47, 18.36], [0.02, 1.17, 18.63], [2.57, 4.87, 18.82], [0.78, 5.04, 19.09], [0.46, 2.27, 19.93], [0.02, 3.93, 20.34], [3.33, 4.26, 20.37], [0.77, 4.31, 21.97], [2.57, 4.62, 21.99], [-2.19, 6.27, 22.24], [-1.8, 8.98, 23.28], [0.02, 3.68, 23.51], [-2.49, 7.28, 23.64], [0.82, 2.1, 23.98], [0.32, 4.73, 24.93], [-0.05, 1.05, 25.23], [-1.75, 6.79, 25.2], [0.73, 7.9, 7.31], [2.36, 8.23, 7.74], [-2.03, 4.34, 7.75], [3.35, 7.02, 8.58], [0.05, 7.2, 8.81], [-2.54, 5.45, 9.06], [0.78, 5.57, 9.32], [0.38, 8.25, 10.23], [0.02, 9.93, 10.57], [-1.78, 4.81, 10.59], [-4.33, 4.81, 12.2], [-2.54, 5.13, 12.22], [3.02, 6.79, 12.63], [-1.78, 4.02, 13.47], [0.02, 9.66, 13.74], [2.57, 7.89, 13.93], [0.78, 8.06, 14.2], [-4.65, 5.3, 15.04], [0.02, 6.95, 15.45], [3.33, 7.27, 15.47], [0.78, 7.26, 17.09], [2.57, 7.58, 17.11], [-2.09, 3.77, 17.52], [3.33, 6.47, 18.36], [0.02, 6.64, 18.63], [-2.54, 4.87, 18.82], [-4.33, 5.04, 19.09], [0.46, 7.74, 19.93], [0.02, 9.4, 20.34], [-1.78, 4.21, 20.36], [0.77, 9.72, 21.97], [-2.54, 4.56, 21.97], [2.97, 6.28, 22.4], [-1.81, 3.53, 23.32], [0.02, 9.08, 23.49], [2.59, 7.31, 23.79], [0.79, 7.54, 24.04], [0.33, 10.22, 24.86], [0.04, 6.59, 25.5], [3.3, 6.83, 25.38], [0.33, 1.73, 53.17], [-2.51, 7.02, 53.0], [-0.2, 3.95, 53.03], [0.65, 7.2, 50.76], [-0.38, 0.65, 51.04], [2.32, 3.99, 50.8], [-2.53, 4.34, 50.74], [-0.21, 3.97, 48.53], [-2.48, 7.09, 48.59], [0.16, 6.84, 48.21], [0.07, 1.27, 48.09], [0.47, 9.5, 47.72], [2.67, 6.36, 47.69], [-0.32, 6.45, 45.41], [0.42, 1.75, 45.41], [2.84, 3.94, 45.41], [-2.3, 3.83, 45.41], [2.67, 6.37, 43.14], [0.47, 9.5, 43.11], [0.12, 1.3, 42.72], [0.12, 6.77, 42.72], [-2.44, 7.17, 42.29], [-0.23, 4.03, 42.33], [0.55, 7.09, 40.02], [-0.18, 0.85, 40.02], [2.5, 4.13, 40.02], [-2.57, 4.24, 40.02], [-0.24, 4.03, 37.71], [-2.44, 7.17, 37.75], [0.12, 6.77, 37.32], [0.12, 1.3, 37.32], [0.47, 9.5, 36.93], [2.67, 6.36, 36.9], [-0.32, 6.45, 34.63], [0.42, 1.75, 34.63], [2.84, 3.94, 34.62], [-2.3, 3.83, 34.63], [2.67, 6.37, 32.36], [0.47, 9.5, 32.32], [0.17, 1.32, 32.06], [0.09, 6.74, 32.02], [-2.42, 7.05, 31.46], [-0.14, 4.0, 31.67], [0.51, 6.97, 29.0], [-0.2, 1.1, 28.97], [2.58, 4.23, 29.6], [-2.58, 4.04, 29.61], [-2.5, 4.42, 26.19], [2.36, 3.7, 26.25], [0.8, 1.19, 26.76]], "relaxed_positions_A": [[0.73, 2.43, 7.31], [2.36, 2.77, 7.74], [3.08, 4.34, 7.75], [-1.76, 7.02, 8.58], [0.05, 1.74, 8.81], [2.57, 5.45, 9.06], [-4.33, 5.57, 9.32], [0.38, 2.78, 10.23], [0.02, 4.46, 10.57], [3.33, 4.81, 10.59], [0.78, 4.81, 12.2], [2.57, 5.13, 12.22], [-2.09, 6.79, 12.63], [3.33, 4.02, 13.47], [0.02, 4.19, 13.74], [-2.54, 7.89, 13.93], [0.78, 2.59, 14.2], [0.46, 5.3, 15.04], [0.02, 1.48, 15.45], [-1.78, 7.27, 15.47], [0.78, 1.79, 17.09], [-2.54, 7.58, 17.11], [3.02, 3.77, 17.52], [-1.78, 6.47, 18.36], [0.02, 1.17, 18.63], [2.57, 4.87, 18.82], [0.78, 5.04, 19.09], [0.46, 2.27, 19.93], [0.02, 3.93, 20.34], [3.33, 4.26, 20.37], [0.77, 4.29, 21.97], [2.57, 4.61, 21.99], [-2.19, 6.25, 22.27], [-1.81, 8.97, 23.28], [0.01, 3.67, 23.52], [-2.48, 7.27, 23.68], [0.82, 2.1, 24.02], [0.31, 4.73, 24.94], [-0.05, 1.02, 25.24], [-1.75, 6.83, 25.25], [0.73, 7.9, 7.31], [2.36, 8.23, 7.74], [-2.03, 4.34, 7.75], [3.35, 7.02, 8.58], [0.05, 7.2, 8.81], [-2.54, 5.45, 9.06], [0.78, 5.57, 9.32], [0.38, 8.25, 10.23], [0.02, 9.93, 10.57], [-1.78, 4.81, 10.59], [-4.33, 4.81, 12.2], [-2.54, 5.13, 12.22], [3.02, 6.79, 12.63], [-1.78, 4.02, 13.47], [0.02, 9.66, 13.74], [2.57, 7.89, 13.93], [0.78, 8.06, 14.2], [-4.65, 5.3, 15.04], [0.02, 6.95, 15.45], [3.33, 7.27, 15.47], [0.78, 7.26, 17.09], [2.57, 7.58, 17.11], [-2.09, 3.77, 17.52], [3.33, 6.47, 18.36], [0.02, 6.64, 18.63], [-2.54, 4.87, 18.82], [-4.33, 5.04, 19.09], [0.46, 7.74, 19.93], [0.02, 9.4, 20.34], [-1.78, 4.22, 20.36], [0.77, 9.71, 21.97], [-2.54, 4.55, 21.98], [2.96, 6.27, 22.38], [-1.81, 3.52, 23.32], [0.01, 9.06, 23.49], [2.58, 7.29, 23.78], [0.8, 7.53, 24.05], [0.34, 10.2, 24.83], [0.05, 6.59, 25.54], [3.29, 6.76, 25.36], [0.33, 1.77, 53.17], [-2.51, 7.07, 53.0], [-0.21, 3.99, 53.02], [0.65, 7.25, 50.76], [-0.39, 0.7, 51.04], [2.31, 4.04, 50.8], [-2.54, 4.39, 50.74], [-0.22, 4.01, 48.52], [-2.49, 7.13, 48.59], [0.15, 6.89, 48.21], [0.07, 1.31, 48.09], [0.47, 9.55, 47.72], [2.66, 6.4, 47.68], [-0.33, 6.49, 45.41], [0.41, 1.79, 45.41], [2.83, 3.99, 45.41], [-2.31, 3.88, 45.41], [2.66, 6.41, 43.14], [0.47, 9.55, 43.1], [0.11, 1.34, 42.71], [0.11, 6.81, 42.71], [-2.44, 7.22, 42.29], [-0.24, 4.07, 42.32], [0.55, 7.13, 40.02], [-0.19, 0.89, 40.02], [2.49, 4.17, 40.02], [-2.57, 4.28, 40.02], [-0.24, 4.07, 37.71], [-2.45, 7.22, 37.75], [0.11, 6.81, 37.32], [0.11, 1.34, 37.32], [0.47, 9.55, 36.93], [2.66, 6.4, 36.9], [-0.33, 6.49, 34.62], [0.41, 1.79, 34.62], [2.83, 3.99, 34.62], [-2.31, 3.88, 34.62], [2.66, 6.41, 32.35], [0.47, 9.55, 32.32], [0.18, 1.33, 32.06], [0.12, 6.75, 31.98], [-2.4, 6.99, 31.49], [-0.04, 4.0, 31.7], [0.47, 6.95, 29.07], [-0.16, 1.19, 28.99], [2.68, 4.2, 29.63], [-2.51, 4.02, 29.66], [-2.52, 4.43, 26.22], [2.43, 3.83, 26.22], [0.77, 1.08, 26.78]], "largest_force_eV_per_A": 0.036}, "notes_on_the_results": {"warnings": ["The slab of Ba₃GeO carries a field, by which its levels are put 0.15 eV higher at the interface than in its middle. The values are less sure for that.", "Alone, the slab of Ba₃GeO has states deep in its gap, as a face that isn't fully reconstructed does. Its bare levels, the dipole and the work may therefore be far from a real surface's, and so may the line-up where the crystals hardly bond.", "The joined cell has next to no gap in r²SCAN, so the offsets depend on how the states there are filled.", "The joined cell has rearranged, moving an atom of Ba in Ba₃GeO by 2.4 Å, and another search could end elsewhere.", "Alone, the slab of Ba₃GeO has rearranged, moving an atom of Ba by 2.6 Å. Its bare levels are that slab's, and the work is measured against it."]}, "run_times": ["structure search with the learned potential PET-MAD and D3 (130 atoms): 476 s on 16 vCPUs (AMD EPYC).", "r²SCAN+rVV10 potentials and edges of a bulk crystal in our DFT code, 2 runs (10 to 20 atoms): 5 to 20 s each on 16 vCPUs (AMD EPYC, Intel Xeon).", "HSE06 band edges of a bulk crystal in our DFT code (10 atoms): 33 s on 16 vCPUs (AMD EPYC).", "HSE06 band edges of a bulk crystal in our DFT code (20 atoms): 7 s on 60 vCPUs (AMD EPYC).", "r²SCAN+rVV10 relaxation of a slab in our DFT code, 2 runs (80 to 130 atoms): 68 to 236 s each on 16 vCPUs (Intel Xeon).", "r²SCAN+rVV10 single point of a slab in our DFT code, 2 runs (80 to 130 atoms): 98 to 280 s each on 16 vCPUs (Intel Xeon).", "r²SCAN+rVV10 relaxation of a slab in our DFT code (50 atoms): 243 s on 16 vCPUs (Intel Xeon).", "r²SCAN+rVV10 single point of a slab in our DFT code (50 atoms): 277 s on 16 vCPUs (Intel Xeon)."]}